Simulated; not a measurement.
{"series": "Fe clusters on bare TaC(100)", "what_changes": "the number of atoms", "about": "These values are gathered from the members' own records, and the series may have further members that aren't given here. A pair of members is compared in the methods that have both. The methods disagree on it if two put it in opposite orders, each by more than any stated margin, and it's otherwise too close to tell if one is within that margin. Signs are counted likewise. A percentage is null where the mean size is within the margin. Agreement between methods doesn't show that they're right.", "quantities": [{"quantity": "binding of the last atom, against a lone adatom, in eV", "methods_and_checks": ["Slab DFT in our DFT code, on the lowest flat and heaped clusters that a search with learned potentials and DFT found. Each semilocal method relaxed those, and any hybrid's or VASP's values are single points. A positive binding is a gain. One that breaks or much stretches a bond of the slab counts as reacted, and is used only where no other was found, or where most clusters react. A cluster is heaped if an atom sits on top of others, or stands over 1.2 Å above one and clearly further from the slab, so an upright one counts. Any other is called flat, and can be tilted, puckered or even three-dimensional. Either may be a saddle. This method missed our own marks against measurements. In r²SCAN+rVV10, dimers' binding on metals had a median error of 47% (0.09 eV; always guessing the measured median gives 34%), too strong in 6 of 14, with the right sign in 10 of 11 changes over 0.1 eV. Lone atoms' binding, nearly all on metals, had a median error of 26% (0.53 eV; always guessing the measured median gives 15%), too strong in 21 of 26, with the right sign in 48 of 62 changes over 0.1 eV. Whether the flat cluster of six is the lower gave the observed wetting in 50 of 59 pairs, and wrongly said 'wets' in 9 and 'does not wet' in 0, while guessing that metals alone are wetted gets 50. No nitride, silica or passivated face was among these. The search can miss a form's lowest cluster, and the slab, its mesh or a sheet's cell can be too small. A search of twice the effort from another seed, on 25 random pairs whose surface mostly stays intact, ended over 0.1 eV lower for 8 of 129 structures and as much higher for 1 (by at most 1.2 eV, or 11% of that one's binding against free atoms). It found 6 forms that the first hadn't, and missed 3. With a denser mesh (and a metal one layer thicker) or a wider sheet, the binding per atom of 12 clusters of four against free atoms moved by at most 0.09 eV (2%). Heaped less flat moved by at most 0.11 eV (10% of its mean size), but for one case whose new search missed the lowest heap, by 2.0 eV."], "members": [{"member": "2 atoms", "r²SCAN+rVV10": 0.71, "RPBE": 0.92}, {"member": "3 atoms", "r²SCAN+rVV10": 0.75, "RPBE": 0.85}, {"member": "4 atoms", "r²SCAN+rVV10": 1.41, "RPBE": 1.36}, {"member": "5 atoms", "r²SCAN+rVV10": 0.77, "RPBE": 0.95}, {"member": "6 atoms", "note": "Its own record lists doubts.", "r²SCAN+rVV10": 0.8, "RPBE": 0.74}], "agreement": {"margin": 0.05, "RPBE against r²SCAN+rVV10": {"on_each_member's_sign": {"agree": 5, "disagree": 0}, "on_each_pair's_order": {"agree": 4, "disagree": 1, "too_close_to_tell": 5}, "mean_difference": 0.076, "mean_absolute_difference_as_percent_of_the_mean_size": 13.5, "mean_absolute_difference_in_changes_between_members_as_percent_of_their_mean_size": 53.1}}}, {"quantity": "energy per atom over the bulk metal, in eV", "methods_and_checks": ["Slab DFT in our DFT code, on the lowest flat and heaped clusters that a search with learned potentials and DFT found. Each semilocal method relaxed those, and any hybrid's or VASP's values are single points. A positive binding is a gain. One that breaks or much stretches a bond of the slab counts as reacted, and is used only where no other was found, or where most clusters react. A cluster is heaped if an atom sits on top of others, or stands over 1.2 Å above one and clearly further from the slab, so an upright one counts. Any other is called flat, and can be tilted, puckered or even three-dimensional. Either may be a saddle. This method missed our own marks against measurements. In r²SCAN+rVV10, dimers' binding on metals had a median error of 47% (0.09 eV; always guessing the measured median gives 34%), too strong in 6 of 14, with the right sign in 10 of 11 changes over 0.1 eV. Lone atoms' binding, nearly all on metals, had a median error of 26% (0.53 eV; always guessing the measured median gives 15%), too strong in 21 of 26, with the right sign in 48 of 62 changes over 0.1 eV. Whether the flat cluster of six is the lower gave the observed wetting in 50 of 59 pairs, and wrongly said 'wets' in 9 and 'does not wet' in 0, while guessing that metals alone are wetted gets 50. No nitride, silica or passivated face was among these. The search can miss a form's lowest cluster, and the slab, its mesh or a sheet's cell can be too small. A search of twice the effort from another seed, on 25 random pairs whose surface mostly stays intact, ended over 0.1 eV lower for 8 of 129 structures and as much higher for 1 (by at most 1.2 eV, or 11% of that one's binding against free atoms). It found 6 forms that the first hadn't, and missed 3. With a denser mesh (and a metal one layer thicker) or a wider sheet, the binding per atom of 12 clusters of four against free atoms moved by at most 0.09 eV (2%). Heaped less flat moved by at most 0.11 eV (10% of its mean size), but for one case whose new search missed the lowest heap, by 2.0 eV."], "members": [{"member": "2 atoms", "r²SCAN+rVV10": 1.34, "RPBE": 1.2}, {"member": "3 atoms", "r²SCAN+rVV10": 1.21, "RPBE": 1.07}, {"member": "4 atoms", "r²SCAN+rVV10": 0.98, "RPBE": 0.88}, {"member": "5 atoms", "r²SCAN+rVV10": 0.97, "RPBE": 0.84}, {"member": "6 atoms", "note": "Its own record lists doubts.", "r²SCAN+rVV10": 0.95, "RPBE": 0.86}], "agreement": {"margin": 0.04, "RPBE against r²SCAN+rVV10": {"on_each_member's_sign": {"agree": 5, "disagree": 0}, "on_each_pair's_order": {"agree": 7, "disagree": 0, "too_close_to_tell": 3}, "mean_difference": -0.12, "mean_absolute_difference_as_percent_of_the_mean_size": 11.0, "mean_absolute_difference_in_changes_between_members_as_percent_of_their_mean_size": 13.7}}}, {"quantity": "heaped less flat, for the whole cluster (positive if flat is lower), in eV", "methods_and_checks": ["Slab DFT in our DFT code, on the lowest flat and heaped clusters that a search with learned potentials and DFT found. Each semilocal method relaxed those, and any hybrid's or VASP's values are single points. A positive binding is a gain. One that breaks or much stretches a bond of the slab counts as reacted, and is used only where no other was found, or where most clusters react. A cluster is heaped if an atom sits on top of others, or stands over 1.2 Å above one and clearly further from the slab, so an upright one counts. Any other is called flat, and can be tilted, puckered or even three-dimensional. Either may be a saddle. This method missed our own marks against measurements. In r²SCAN+rVV10, dimers' binding on metals had a median error of 47% (0.09 eV; always guessing the measured median gives 34%), too strong in 6 of 14, with the right sign in 10 of 11 changes over 0.1 eV. Lone atoms' binding, nearly all on metals, had a median error of 26% (0.53 eV; always guessing the measured median gives 15%), too strong in 21 of 26, with the right sign in 48 of 62 changes over 0.1 eV. Whether the flat cluster of six is the lower gave the observed wetting in 50 of 59 pairs, and wrongly said 'wets' in 9 and 'does not wet' in 0, while guessing that metals alone are wetted gets 50. No nitride, silica or passivated face was among these. The search can miss a form's lowest cluster, and the slab, its mesh or a sheet's cell can be too small. A search of twice the effort from another seed, on 25 random pairs whose surface mostly stays intact, ended over 0.1 eV lower for 8 of 129 structures and as much higher for 1 (by at most 1.2 eV, or 11% of that one's binding against free atoms). It found 6 forms that the first hadn't, and missed 3. With a denser mesh (and a metal one layer thicker) or a wider sheet, the binding per atom of 12 clusters of four against free atoms moved by at most 0.09 eV (2%). Heaped less flat moved by at most 0.11 eV (10% of its mean size), but for one case whose new search missed the lowest heap, by 2.0 eV."], "members": [{"member": "3 atoms", "r²SCAN+rVV10": 2.0, "RPBE": 1.68}, {"member": "5 atoms", "r²SCAN+rVV10": -0.16, "RPBE": -0.25}, {"member": "6 atoms", "note": "Its own record lists doubts.", "r²SCAN+rVV10": 0.16, "RPBE": -0.01}], "agreement": {"margin": 0.05, "RPBE against r²SCAN+rVV10": {"on_each_member's_sign": {"agree": 2, "disagree": 0, "too_close_to_tell": 1}, "on_each_pair's_order": {"agree": 3, "disagree": 0}, "mean_difference": -0.193, "mean_absolute_difference_as_percent_of_the_mean_size": 25.0, "mean_absolute_difference_in_changes_between_members_as_percent_of_their_mean_size": 10.6}}}]}